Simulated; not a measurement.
{"reaction": "Ta(CH3)3Cl2 + SiH4 → Ta(SiH3)(CH3)2Cl2 + CH4", "what": "Silylation in the gas: the SiH3 of SiH4 takes the place of CH3 on Ta, and that leaves with its H.", "about": "One reaction of two uncharged molecules in the gas. The first is a precursor for atomic layer or chemical vapour deposition, a fragment of one or the product of its earlier exchanges, and the other a co-reactant, etchant, by-product or radical that it may meet. Such reactions run where doses overlap, and are only analogues of those on a surface. The reaction was listed by rule, so the same pair may react faster in another way, and its molecules may never have been made. Each is taken as a monomer, though some, such as BH3 and many of Al's, dimerise. Formulas show which atoms are joined, and no multiple bonds.", "method": {"program": "PySCF 2.15.1, in Gaussian basis sets with density fitting. Elements beyond Kr have scalar-relativistic core potentials, and lighter ones no relativity.", "search": "The learned potential OrbMol-v2 searched each molecule's shapes, conformers and spins. It sought the path from random guesses with the bonds half made, and by drawing the free molecules together, and followed each saddle down on both sides. Isomers of one complex are taken to interconvert freely.", "structures": "The lowest few forms of each molecule and the lowest path's saddles were relaxed in ωB97X-D3(BJ), in def2-TZVP with def2-SVP on C and H. So were that path's intermediates, and the reactants' complex and the deepest one where the potential binds them by over 34 kJ/mol, in one whole spin. That functional also gave the harmonic vibrations (by finite differences), the dipoles, the Mayer bond orders and the Hirshfeld charges, whose free atoms are spherical, spin-restricted Hartree–Fock ones.", "energies": "Single points on those structures in def2-TZVPD, with no counterpoise correction. ωB97M-V is the main method, and each molecule has the spin that is lowest in it. Open shells are unrestricted, and so is a singlet saddle, pair's complex or molecule with a partly filled d shell, where ωB97X-D3(BJ) finds that lower. Those states were tested for stability only in that functional, from which the others start. The d⁰ molecules of Cr, Ru and Os were tested too, unless a doubt says otherwise, but are taken as open shells only where all four functionals prefer that by 8 kJ/mol or more, since exact exchange favours it. Other singlet molecules are restricted and untested. r²SCAN has no exact exchange, and usually puts barriers too low. Spin–orbit coupling is left out, but for the levels of free O, OH and halogen atoms, which are from separate first-order PBE0 runs in our DFT code.", "CCSD(T)": "On restricted Hartree–Fock orbitals with a frozen core, in def2-TZVPP, plus MP2's change on going to def2-QZVPP. It isn't extrapolated to a complete basis. Transition metals' outer s and p shells, and the d shells of Ga to Br and In to I, are correlated in these valence bases with no counterpoise correction, which overbinds their saddles and complexes (by up to 26 kJ/mol, or 39%, in a few tests in MP2).", "thermal_terms": "Ideal gases at 1 bar, of rigid rotors with unscaled harmonic vibrations, each in one conformer. The entropy of modes under about 100 cm⁻¹ is damped by Grimme's formula. All the methods share these terms.", "rates": "Transition-state theory from the free reactants over each saddle, with Eckart's tunnelling. That is in series with their meeting, as hard spheres 5 Å across, and with the products' parting, by detailed balance with such a meeting (or for a single product, with its falling apart at kT/h). They're forward rates, in the limit of high pressure, with any complex in a steady state. An error of 10 kJ/mol changes one eightfold at 300 °C. The shared entropies' error can be tenfold too, and isn't in the spread."}, "known_errors": ["Against measurements on small molecules, ωB97M-V missed three of our five marks. Its reaction enthalpies are off by 7 kJ/mol on average (8%) in 27 cases with no transition metal, which passed, and by 20 (24%) in 14 with one, which missed. Its 16 rates of abstraction are off threefold on average, which passed. Its 12 other rates are off twentyfold, and their changes between like cases by 106%, which missed. The worst are its only two of transition metals: Ti(NMe2)4 with NH3 is ten million times too slow, for no known reason, and Fe(CO)4 with H2, which changes spin, 20,000 times too fast. Its 20 activation energies are off by 7 kJ/mol (42%), which missed. In that order CCSD(T), which lacks that Ti case, is off by 6%, 16%, elevenfold, eightfold and 21%. Four more cases have no calculated rate. Nearly all the rates are of silanes and germanes, and none is of Mo, W, Ru, Rh or Ir, nor of an exchange between centres, a silylation, an addition to an oxo or a transfer of O.", "In 47 random cases with a rate, most of them small, a separate search from other random starts gave one over ten times higher in 1 (2%), by 300,000 times, and over ten times lower in 2.", "DFT refines only the potential's lowest saddle for a stage, unless that fails. "], "molecules": {"Ta(CH3)3Cl2": {"spin": "singlet", "reacting_bonds": ["Ta–C 2.14 Å, order 1.10"], "charges_e": ["Ta +0.68"], "dipole_D": 0.05, "symmetry_number": 6}, "SiH4": {"spin": "singlet", "reacting_bonds": ["H–Si 1.48 Å, order 0.96"], "dipole_D": 0.0, "symmetry_number": 12}, "Ta(SiH3)(CH3)2Cl2": {"spin": "singlet", "reacting_bonds": ["Ta–Si 2.62 Å, order 1.01"], "charges_e": ["Ta +0.57"], "dipole_D": 2.18, "symmetry_number": 2}, "CH4": {"spin": "singlet", "reacting_bonds": ["H–C 1.10 Å, order 1.00"], "dipole_D": 0.0, "symmetry_number": 12}}, "reaction_enthalpy_at_298_K_kJ_mol": {"ωB97M-V": -2.7, "PW6B95-D3(BJ)": -12.6, "PBE0-D3(BJ)": -14.7, "r²SCAN-D4": -8.2, "CCSD(T)": -3.5, "range": "12.0 kJ/mol, 144% of their mean size", "signs": "agree"}, "of_which_zero_point_kJ_mol": 6.2, "reaction_entropy_at_298_K_J_mol_K": 9.5, "ωB97M-V_reaction_free_energy_at_1_bar_kJ_mol": {"100 °C": -6.3, "200 °C": -7.3, "300 °C": -8.3, "400 °C": -9.3}, "paths": [{"whole_spin": "singlet", "tries": 128, "path": "The lowest found. A lower one may exist.", "stages": [{"imaginary_mode_cm-1": "959i", "enthalpy_over_the_free_reactants_at_298_K_kJ_mol": {"ωB97M-V": 122.1, "PW6B95-D3(BJ)": 110.9, "PBE0-D3(BJ)": 101.7, "r²SCAN-D4": 111.9, "CCSD(T)": 115.9, "range": "20.4 kJ/mol, 18% of their mean size", "signs": "agree"}, "of_which_zero_point_kJ_mol": 10.8, "entropy_at_298_K_J_mol_K": -158.2, "parting": ["Ta–C 2.38 Å, order 0.71", "H–Si 1.75 Å, order 0.36"], "forming": ["Ta–Si 2.65 Å, order 0.66", "H–C 1.50 Å, order 0.31"], "other_bonds_between_the_two": ["Ta–H 1.87 Å, order 0.29"], "charge_on_the_first_reactants_atoms_e": -0.07, "structure_Å": "Ta 0.00 0.00 0.00; C -0.31 0.97 1.94; H 0.30 1.88 1.77; H -1.33 1.31 2.20; H 0.12 0.45 2.81; C -0.29 -1.88 -1.03; H -0.42 -2.85 -0.53; H 0.63 -1.93 -1.64; H -1.14 -1.73 -1.72; C -2.03 1.15 -0.48; H -2.23 0.94 -1.54; H -1.60 2.16 -0.39; H -2.98 1.16 0.07; Cl 0.62 1.33 -1.81; Cl 2.17 -0.40 0.71; Si -1.70 -1.47 1.40; H -1.84 -0.10 0.32; H -2.46 -2.58 0.78; H -2.49 -0.93 2.54; H -0.37 -1.94 1.87"}]}], "rates": {"°C": [100, 200, 300, 400], "log10_rate_constant_cm3_per_molecule_and_s": {"ωB97M-V": [-31.4, -27.6, -25.1, -23.3], "PW6B95-D3(BJ)": [-29.9, -26.4, -24.1, -22.4], "PBE0-D3(BJ)": [-28.6, -25.4, -23.3, -21.7], "r²SCAN-D4": [-30.0, -26.5, -24.2, -22.5], "CCSD(T)": [-30.5, -27.0, -24.6, -22.8], "range": [2.8, 2.2, 1.8, 1.6]}, "ωB97M-V_log10_chance_per_collision": [-22.0, -18.3, -15.8, -14.1], "ωB97M-V_limited_at_300_°C_by": "a saddle", "ωB97M-V_tunnelling_factor_at_the_highest_saddle": [1.9, 1.5, 1.3, 1.2]}, "run_times": ["search over shapes, conformers and spins, with the learned potential OrbMol-v2, 4 runs (5 to 15 atoms): 9 to 43 s each on 4 vCPUs (AMD EPYC, Intel Xeon).", "ωB97X-D3(BJ) relaxations and vibrations, and single points in four functionals, in PySCF, 2 runs (15 atoms): 556 to 684 s each on 8 vCPUs (AMD EPYC).", "ωB97X-D3(BJ) relaxations and vibrations, and single points in four functionals, in PySCF, 2 runs (5 atoms): 15 to 24 s each on 4 vCPUs (AMD EPYC).", "search for a reaction's path, with the learned potential OrbMol-v2, 2 runs (20 atoms): 675 to 839 s each on 16 vCPUs (AMD EPYC).", "ωB97X-D3(BJ) saddle search and vibrations, and single points in four functionals, in PySCF (20 atoms): 1,895 s on 8 vCPUs (Intel Xeon).", "CCSD(T) in a triple-zeta basis, and MP2 in that and a quadruple-zeta one, in PySCF (20 atoms): 5,212 s on 32 vCPUs (AMD EPYC).", "CCSD(T) in a triple-zeta basis, and MP2 in that and a quadruple-zeta one, in PySCF, 2 runs (15 atoms): 2,307 to 2,353 s each on 16 vCPUs (AMD EPYC).", "CCSD(T) in a triple-zeta basis, and MP2 in that and a quadruple-zeta one, in PySCF, 2 runs (5 atoms): 7 to 38 s each on 4 vCPUs (AMD EPYC)."]}